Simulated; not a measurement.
{"subject": "Diffusion of Ti along the coincidence interface of Cu(111) with β-Si3N4(0001)", "series": ["Solutes and the host's own atoms diffusing along the coincidence interface of Cu(111) with β-Si3N4(0001), in which the moving element changes", "Diffusion of Ti along interfaces of Cu (fcc), in which the liner or cap changes"], "method": "Plane-wave PAW r²SCAN, at a cutoff of 510 eV, with no spin–orbit coupling, zero-point energy, tunnelling or entropy. The periodic cell has 116 sites and one defect, 7.6 Å from its images. Its size is fixed, as are the atoms at its second interface, 14.0 Å away through the Cu and 11.9 Å on the other side. The perfect crystal's cell has 108 sites, and meshes that are about as dense. A learned potential proposed the defect's forms and the hops between them, some of several atoms at once, from 4.5 Å into the Cu, where heights are negative, to 1.0 Å beyond the interface. The guest wasn't tried on the sites of the Si3N4 or inside that, where it may lie lower. An optimiser of ours then relaxed on r²SCAN's forces the forms that might be lowest, and the forms and saddles of the lowest routes, aiming at 0.03 eV/Å, on 6 k-points and with a Gaussian smearing of 0.25 eV. It passed by those of the host's hops that the potential, corrected by the case's DFT results, put about 0.3 eV or more under their route's top. Hops in which atoms pass from site to site in a ring round the cell were left out. Each relaxed hop was traced from end to end, in steps that move no atom by more than about 1 Å, so a short one may have no points but its ends and its top. No frequencies were calculated. Each energy is a single point on 42 k-points, with a search for lower electronic states, extrapolated from a smearing of 0.15 eV. There the program solves a few k-points and interpolates to the rest, and the search's trials take a coarser mesh. The other methods are such single points on r²SCAN's deciding structures, on 42 k-points, scaled to their own volume of Cu: PBEsol (480 eV, lengths × 0.9964) and RPBE (480 eV, lengths × 1.0269). Lengths, charges and moments are r²SCAN's. A route is a chain of hops that carries Ti on without end, at least partly along the named direction, and its migration barrier is its highest point over that defect's lowest form. A guest and its vacancy or extra atom travel together, within about half the cell's width, so routes on which they part are left out. Each activation energy counts from the lowest state in its own cell, so where the interface binds the mover it can have a higher one than the crystal and still carry more. An activation energy adds the cost of forming that defect from the lowest state of Ti in the same cell, with the host's atoms taken from or given to the perfect crystal.", "known_errors": "In random cases without a gap, a second search, twice as hard and on another potential, changed the easiest direction's value by 0.03 eV on average (2% of the mean value), and by over 0.1 eV in 4 of 32, and the other direction's by 0.02 eV on average (1% of the mean value), and by over 0.1 eV in 3 of 32. In tests, mostly of metals' grain boundaries, a new search in a cell of about twice the area changed the easiest direction's value by 0.15 eV on average (8% of the mean value), and by over 0.1 eV in 7 of 12, and the other direction's by 0.13 eV on average (6% of the mean value), and by over 0.1 eV in 3 of 11. One ordered boundary or interface at 0 K isn't a real one, which is more disordered and has many routes.", "lab_check": "This sort missed its lab check, of activation energies along wires' interfaces. Differences between liners or caps were off by 0.39 eV, or 128% of their measured size. Real liners and caps are often amorphous, and ours are crystals.", "clean_interface": {"method": "r²SCAN", "surface_cells_of_wire_and_partner": [9, 1], "angle_between_their_shortest_lattice_vectors_deg": 0.0, "wire_strain_percent": 0, "partner_principal_strains_percent": [-0.3, -0.3], "wire_thickness_A": 14.0, "partner_thickness_A": 11.8, "wire_atoms_in_a_full_layer": 9, "wire_atoms_added_at_the_interface": -3, "wires_outer_layers": [{"atoms": 6, "spacing_from_the_partners_first_layer_A": 1.36}], "pairs_across_the_interface": {"Cu-N": {"shortest_A": 2.0, "within_2.44_A": {"pairs_per_nm2": 12.0, "mean_A": 2.01}}, "Cu-Si": {"shortest_A": 2.43, "within_2.92_A": {"pairs_per_nm2": 12.0, "mean_A": 2.51}}}, "work_of_parting_one_layer_within_the_wire_J_m2": 2.68, "found_by": "learned potentials' searches over translations and the number of the wire's atoms, with the lowest forms relaxed in r²SCAN. The orientation and termination were chosen, and the interface was kept sharp."}, "doubts": ["Some of these results are doubtful; see the notes after them."], "in_the_perfect_crystal": [{"defect": "Ti on a site", "searched": {"PET-MAD": {"starts": 5, "forms": 1}, "r²SCAN": {"forms": 1}}, "forms": [{"form": "A", "Ti": {"neighbours_A": {"Cu": [2.57, 2.57, 2.57, 2.57, 2.57, 2.57, 2.57, 2.57, 2.57, 2.57, 2.57, 2.58]}, "next_atom_beyond_those_A": 3.57, "Voronoi_volume_A3": 12.0, "from_the_nearest_Cu_site_A": 0.0, "Bader_charge_e": 1.39, "moment_muB": -0.0}, "over_the_lowest_form_eV": {"r²SCAN": 0.0}}], "lowest_form_over_the_lowest_state_of_Ti_here_eV": {"r²SCAN": 0.0, "PBEsol": 0.0, "RPBE": 0.0}}, {"defect": "Ti in place of Cu, with one Cu vacancy", "searched": {"PET-MAD": {"starts": 20, "forms": 7, "paths": 17}, "r²SCAN": {"forms": 7, "paths": 2, "further_tops_looked_at": 5}}, "forms": [{"form": "A", "Ti": {"neighbours_A": {"Cu": [2.57, 2.57, 2.57, 2.57, 2.57, 2.57, 2.57, 2.57, 2.58, 2.58, 2.58, 2.58]}, "next_atom_beyond_those_A": 3.56, "Voronoi_volume_A3": 12.1, "from_the_nearest_Cu_site_A": 0.0, "Bader_charge_e": 1.39, "moment_muB": 0.0}, "emptiest_Cu_site_before_it_was_emptied": {"neighbours_A": {"Cu": [2.53, 2.53, 2.53, 2.53, 2.53, 2.53, 2.53, 2.53, 2.53, 2.53, 2.53, 2.53]}, "next_atom_beyond_those_A": 3.58, "Voronoi_volume_A3": 11.4}, "nearest_atom_to_that_site_now_A": 2.48, "Ti_to_that_A": 6.69, "over_the_lowest_form_eV": {"r²SCAN": 0.0}}, {"form": "B", "Ti": {"neighbours_A": {"Cu": [2.53, 2.53, 2.53, 2.53, 2.56, 2.56, 2.63, 2.63, 2.63, 2.63, 2.67]}, "next_atom_beyond_those_A": 3.39, "Voronoi_volume_A3": 13.3, "from_the_nearest_Cu_site_A": 0.17, "Bader_charge_e": 1.39, "moment_muB": -0.0}, "emptiest_Cu_site_before_it_was_emptied": {"neighbours_A": {"Cu": [2.53, 2.53, 2.53, 2.53, 2.53, 2.53, 2.53, 2.53, 2.53, 2.53, 2.53, 2.53]}, "next_atom_beyond_those_A": 3.58, "Voronoi_volume_A3": 11.4}, "nearest_atom_to_that_site_now_A": 2.36, "Ti_to_that_A": 2.36, "over_the_lowest_form_eV": {"r²SCAN": 0.01}}, {"form": "C", "Ti": {"neighbours_A": {"Cu": [2.57, 2.57, 2.57, 2.57, 2.57, 2.57, 2.57, 2.57, 2.57, 2.57, 2.58, 2.58]}, "next_atom_beyond_those_A": 3.56, "Voronoi_volume_A3": 12.0, "from_the_nearest_Cu_site_A": 0.0, "Bader_charge_e": 1.39, "moment_muB": 0.0}, "emptiest_Cu_site_before_it_was_emptied": {"neighbours_A": {"Cu": [2.53, 2.53, 2.53, 2.53, 2.53, 2.53, 2.53, 2.53, 2.53, 2.53, 2.53, 2.53]}, "next_atom_beyond_those_A": 3.58, "Voronoi_volume_A3": 11.4}, "nearest_atom_to_that_site_now_A": 2.49, "Ti_to_that_A": 5.65, "over_the_lowest_form_eV": {"r²SCAN": 0.05}}, {"form": "D", "Ti": {"neighbours_A": {"Cu": [2.56, 2.56, 2.57, 2.57, 2.57, 2.57, 2.57, 2.57, 2.57, 2.57, 2.57, 2.57]}, "next_atom_beyond_those_A": 3.56, "Voronoi_volume_A3": 12.0, "from_the_nearest_Cu_site_A": 0.01, "Bader_charge_e": 1.39, "moment_muB": -0.0}, "emptiest_Cu_site_before_it_was_emptied": {"neighbours_A": {"Cu": [2.53, 2.53, 2.53, 2.53, 2.53, 2.53, 2.53, 2.53, 2.53, 2.53, 2.53, 2.53]}, "next_atom_beyond_those_A": 3.58, "Voronoi_volume_A3": 11.4}, "nearest_atom_to_that_site_now_A": 2.49, "Ti_to_that_A": 3.58, "over_the_lowest_form_eV": {"r²SCAN": 0.07}}], "lowest_form_over_the_lowest_state_of_Ti_here_eV": {"r²SCAN": 1.13, "PBEsol": 1.23, "RPBE": 0.98}, "main_hops": [{"hop": 1, "between_forms": ["B", "B"], "atoms_that_move_A": [["Ti", 2.19]], "Ti_at_the_top": {"neighbours_A": {"Cu": [2.41, 2.41, 2.41, 2.41, 2.75, 2.75, 2.75, 2.76]}, "next_atom_beyond_those_A": 3.28, "Voronoi_volume_A3": 14.9, "Bader_charge_e": 1.4, "moment_muB": 0.33}, "top_over_its_two_ends_eV": {"r²SCAN": [0.57, 0.57]}, "top_over_the_lowest_form_eV": {"r²SCAN": 0.57}}, {"hop": 2, "between_forms": ["D", "B"], "atoms_that_move_A": [["Cu", 2.42]], "Cu_at_the_top": {"neighbours_A": {"Cu": [2.33, 2.33, 2.35, 2.35, 2.67, 2.74, 2.76], "Ti": [2.69]}, "next_atom_beyond_those_A": 3.25, "Voronoi_volume_A3": 14.4, "Bader_charge_e": -0.02, "moment_muB": -0.0}, "top_over_its_two_ends_eV": {"r²SCAN": [0.67, 0.73]}, "top_over_the_lowest_form_eV": {"r²SCAN": 0.73}}], "lowest_route_in_any_direction": {"hops_in_a_repeat": 5, "repeat_A": 2.53, "highest_hop": 2, "migration_barrier_eV": {"r²SCAN": 0.73, "PBEsol": 0.74, "RPBE": 0.63}}}, {"defect": "Ti as an interstitial, or on a site beside an interstitial Cu atom", "not_calculated": "The learned potential put this defect's forms, and any routes that it found, over 1 eV above another's."}], "at_the_interface": [{"defect": "Ti on a site", "searched": {"PET-MAD": {"starts": 21, "forms": 5}, "r²SCAN": {"forms": 2}}, "forms": [{"form": "A", "Ti": {"height_A": -0.71, "neighbours_A": {"N": [1.93]}, "next_atom_beyond_those_A": 2.51, "Voronoi_volume_A3": 12.8, "from_the_nearest_Cu_site_A": 0.15, "Bader_charge_e": 1.49, "moment_muB": -0.0}, "over_the_lowest_form_eV": {"r²SCAN": 0.0}}, {"form": "B", "Ti": {"height_A": -0.13, "neighbours_A": {"N": [2.01, 2.35, 2.36], "Cu": [2.55, 2.56, 2.61], "Si": [2.62]}, "next_atom_beyond_those_A": 2.73, "Voronoi_volume_A3": 12.5, "from_the_nearest_Cu_site_A": 0.77, "Bader_charge_e": 1.56, "moment_muB": -0.0}, "over_the_lowest_form_eV": {"r²SCAN": 0.04}}], "lowest_form_over_the_lowest_state_of_Ti_here_eV": {"r²SCAN": 0.0, "PBEsol": 0.0, "RPBE": 0.0}}, {"defect": "Ti in place of Cu, with one Cu vacancy", "searched": {"PET-MAD": {"starts": 102, "forms": 69, "paths": 138}, "r²SCAN": {"forms": 13, "paths": 12, "further_tops_looked_at": 4}}, "forms": [{"form": "A", "Ti": {"height_A": -0.15, "neighbours_A": {"N": [2.06, 2.17, 2.32], "Cu": [2.51, 2.63]}, "next_atom_beyond_those_A": 2.68, "Voronoi_volume_A3": 13.5, "from_the_nearest_Cu_site_A": 0.93, "Bader_charge_e": 1.63, "moment_muB": 0.0}, "emptiest_Cu_site_before_it_was_emptied": {"height_A": -0.68, "neighbours_A": {"N": [2.01]}, "next_atom_beyond_those_A": 2.46, "Voronoi_volume_A3": 12.8}, "nearest_atom_to_that_site_now_A": 1.91, "Ti_to_that_A": 2.0, "over_the_lowest_form_eV": {"r²SCAN": 0.0}}, {"form": "B", "Ti": {"height_A": -0.18, "neighbours_A": {"N": [2.08, 2.13]}, "next_atom_beyond_those_A": 2.5, "Voronoi_volume_A3": 13.1, "from_the_nearest_Cu_site_A": 0.77, "Bader_charge_e": 1.57, "moment_muB": 0.0}, "emptiest_Cu_site_before_it_was_emptied": {"height_A": -0.68, "neighbours_A": {"N": [2.0]}, "next_atom_beyond_those_A": 2.41, "Voronoi_volume_A3": 12.2}, "nearest_atom_to_that_site_now_A": 1.86, "Ti_to_that_A": 2.1, "over_the_lowest_form_eV": {"r²SCAN": 0.39}}, {"form": "C", "Ti": {"height_A": -0.74, "neighbours_A": {"N": [1.93]}, "next_atom_beyond_those_A": 2.47, "Voronoi_volume_A3": 14.3, "from_the_nearest_Cu_site_A": 0.14, "Bader_charge_e": 1.47, "moment_muB": 0.0}, "emptiest_Cu_site_before_it_was_emptied": {"height_A": -0.68, "neighbours_A": {"N": [2.01]}, "next_atom_beyond_those_A": 2.46, "Voronoi_volume_A3": 12.8}, "nearest_atom_to_that_site_now_A": 2.11, "Ti_to_that_A": 2.41, "over_the_lowest_form_eV": {"r²SCAN": 0.82}}, {"form": "D", "Ti": {"height_A": -0.7, "neighbours_A": {"N": [1.93]}, "next_atom_beyond_those_A": 2.52, "Voronoi_volume_A3": 12.8, "from_the_nearest_Cu_site_A": 0.12, "Bader_charge_e": 1.49, "moment_muB": 0.0}, "emptiest_Cu_site_before_it_was_emptied": {"height_A": -2.75, "neighbours_A": {"Cu": [2.49, 2.49, 2.51, 2.51, 2.51, 2.51, 2.51, 2.51, 2.52, 2.56]}, "next_atom_beyond_those_A": 3.47, "Voronoi_volume_A3": 13.0}, "nearest_atom_to_that_site_now_A": 2.42, "Ti_to_that_A": 3.63, "over_the_lowest_form_eV": {"r²SCAN": 0.87}}, {"form": "E", "Ti": {"height_A": -0.92, "neighbours_A": {"N": [1.94]}, "next_atom_beyond_those_A": 2.47, "Voronoi_volume_A3": 14.3, "from_the_nearest_Cu_site_A": 0.46, "Bader_charge_e": 1.5, "moment_muB": -0.0}, "emptiest_Cu_site_before_it_was_emptied": {"height_A": -2.68, "neighbours_A": {"Cu": [2.41, 2.51, 2.51, 2.53, 2.54, 2.55, 2.55, 2.56, 2.56, 2.56, 2.56]}, "next_atom_beyond_those_A": 3.48, "Voronoi_volume_A3": 12.3}, "nearest_atom_to_that_site_now_A": 2.16, "Ti_to_that_A": 2.16, "over_the_lowest_form_eV": {"r²SCAN": 0.9}}], "lowest_form_over_the_lowest_state_of_Ti_here_eV": {"r²SCAN": 0.05, "PBEsol": 0.05, "RPBE": 0.23}, "main_hops": [{"hop": 1, "between_forms": ["A", "one that isn't listed"], "atoms_that_move_A": [["Cu", 2.64], ["Ti", 1.49]], "Ti_at_the_top": {"height_A": -0.25, "neighbours_A": {"N": [1.92, 2.3], "Cu": [2.47, 2.61]}, "next_atom_beyond_those_A": 2.65, "Voronoi_volume_A3": 13.7, "Bader_charge_e": 1.63, "moment_muB": 0.0}, "top_over_the_lowest_form_eV": {"r²SCAN": 1.33}}, {"hop": 2, "between_forms": ["C", "B"], "atoms_that_move_A": [["Ti", 2.05]], "Ti_at_the_top": {"height_A": -0.71, "neighbours_A": {"N": [1.95]}, "next_atom_beyond_those_A": 2.41, "Voronoi_volume_A3": 15.0, "Bader_charge_e": 1.47, "moment_muB": 0.0}, "top_over_its_two_ends_eV": {"r²SCAN": [0.53, 0.95]}, "top_over_the_lowest_form_eV": {"r²SCAN": 1.34}}, {"hop": 3, "between_forms": ["one that isn't listed", "one that isn't listed"], "atoms_that_move_A": [["Cu", 2.44]], "Cu_at_the_top": {"height_A": -2.53, "neighbours_A": {"Cu": [2.34, 2.42, 2.49, 2.72, 2.8, 2.88, 2.94]}, "next_atom_beyond_those_A": 3.09, "Voronoi_volume_A3": 16.5, "Bader_charge_e": 0.11, "moment_muB": -0.0}, "top_over_the_lowest_form_eV": {"r²SCAN": 1.4}}, {"hop": 4, "between_forms": ["D", "E"], "atoms_that_move_A": [["Cu", 2.54]], "Cu_at_the_top": {"height_A": -2.62, "neighbours_A": {"Cu": [2.33, 2.39, 2.41, 2.58, 2.72, 2.81], "Ti": [2.7]}, "next_atom_beyond_those_A": 3.14, "Voronoi_volume_A3": 16.0, "Bader_charge_e": -0.0, "moment_muB": 0.0}, "top_over_its_two_ends_eV": {"r²SCAN": [0.54, 0.51]}, "top_over_the_lowest_form_eV": {"r²SCAN": 1.41}}], "lowest_route_along_[-101]": {"hops_in_a_repeat": 16, "repeat_A": {"[-101]": 3.79, "[1-21]": 6.57}, "highest_hop": 4, "migration_barrier_eV": {"r²SCAN": 1.41, "PBEsol": 1.51, "RPBE": 1.07}}, "lowest_route_along_[1-21]": {"hops_in_a_repeat": 16, "repeat_A": {"[-101]": 3.79, "[1-21]": 6.57}, "highest_hop": 4, "migration_barrier_eV": {"r²SCAN": 1.41, "PBEsol": 1.51, "RPBE": 1.07}}}, {"defect": "Ti as an interstitial, or on a site beside an interstitial Cu atom", "searched": {"PET-MAD": {"starts": 166, "forms": 40, "paths": 394}, "r²SCAN": {"forms": 10, "paths": 5, "further_tops_looked_at": 17}}, "forms": [{"form": "A", "Ti": {"height_A": 1.32, "neighbours_A": {"N": [2.39, 2.39, 2.39, 2.44, 2.44, 2.44], "Cu": [2.62, 2.62, 2.63], "Si": [2.78, 2.78, 2.78, 2.83, 2.83, 2.83]}, "next_atom_beyond_those_A": 3.37, "Voronoi_volume_A3": 12.8, "from_the_nearest_Cu_site_A": 2.48, "Bader_charge_e": 1.5, "moment_muB": 1.16}, "over_the_lowest_form_eV": {"r²SCAN": 0.0}}, {"form": "B", "Ti": {"height_A": -0.14, "neighbours_A": {"N": [2.02, 2.34, 2.39], "Cu": [2.56, 2.61, 2.67], "Si": [2.62]}, "next_atom_beyond_those_A": 2.75, "Voronoi_volume_A3": 12.9, "from_the_nearest_Cu_site_A": 0.76, "Bader_charge_e": 1.56, "moment_muB": 0.0}, "Cu_atom_farthest_off_a_site": {"height_A": -1.18, "neighbours_A": {"N": [1.95], "Cu": [2.31, 2.32, 2.37, 2.59, 2.63], "Si": [2.56, 2.57, 2.71]}, "next_atom_beyond_those_A": 3.13, "Voronoi_volume_A3": 12.8, "from_the_nearest_Cu_site_A": 2.03}, "Ti_to_that_A": 3.57, "host_atoms_well_off_their_sites": 1, "over_the_lowest_form_eV": {"r²SCAN": 0.21}}, {"form": "C", "Ti": {"height_A": -0.67, "neighbours_A": {"N": [1.82, 2.13]}, "next_atom_beyond_those_A": 2.43, "Voronoi_volume_A3": 12.0, "from_the_nearest_Cu_site_A": 1.78, "Bader_charge_e": 1.64, "moment_muB": 0.0}, "host_atoms_well_off_their_sites": 4, "over_the_lowest_form_eV": {"r²SCAN": 0.96}}], "lowest_form_over_the_lowest_state_of_Ti_here_eV": {"r²SCAN": 0.29, "PBEsol": 0.28, "RPBE": 0.51}, "main_hops": [{"hop": 1, "between_forms": ["C", "B"], "atoms_that_move_A": [["Cu", 2.69], ["Ti", 2.37], ["Cu", 1.22], ["Si", 1.05]], "Ti_at_the_top": {"height_A": -0.84, "neighbours_A": {"N": [1.92, 2.26], "Si": [2.34], "Cu": [2.37, 2.5, 2.54, 2.58]}, "next_atom_beyond_those_A": 2.72, "Voronoi_volume_A3": 12.8, "Bader_charge_e": 1.56, "moment_muB": 0.0}, "top_over_its_two_ends_eV": {"r²SCAN": [0.58, 1.34]}, "top_over_the_lowest_form_eV": {"r²SCAN": 1.55}}], "lowest_route_along_[-101]": {"highest_hop": 1, "migration_barrier_eV": {"r²SCAN": 1.55, "PBEsol": 1.61, "RPBE": 0.77}}, "lowest_route_along_[1-21]": {"highest_hop": 1, "migration_barrier_eV": {"r²SCAN": 1.55, "PBEsol": 1.61, "RPBE": 0.77}}}], "result": {"in the perfect crystal": {"carried_in_r²SCAN_by": "Ti in place of Cu, with one Cu vacancy", "activation_energy_eV": {"r²SCAN": 1.87, "PBEsol": 1.98, "RPBE": 1.62}}, "along [-101]": {"carried_in_r²SCAN_by": "Ti in place of Cu, with one Cu vacancy", "activation_energy_eV": {"r²SCAN": 1.46, "PBEsol": 1.56, "RPBE": 1.29}}, "along [1-21]": {"carried_in_r²SCAN_by": "Ti in place of Cu, with one Cu vacancy", "activation_energy_eV": {"r²SCAN": 1.46, "PBEsol": 1.56, "RPBE": 1.29}}, "segregation_energy_eV_negative_if_bound": {"r²SCAN": -0.85, "PBEsol": -0.73, "RPBE": -0.87}, "easiest_top_over_the_lowest_state_in_the_perfect_crystal_eV": {"r²SCAN": 0.61, "PBEsol": 0.83, "RPBE": 0.41}, "easiest_direction_less_the_perfect_crystal_eV": {"r²SCAN": -0.41, "PBEsol": -0.41, "RPBE": -0.33}, "agreement": "The methods agree on the sign. In r²SCAN, PBEsol and RPBE the activation energy is lower along the interface. They span 0.08 eV, or 20% of the largest.", "with_the_segregation_energy_counted": {"about": "That difference plus the segregation energy is the change in the activation energy of the flux of Ti, while it's dilute and in equilibrium with the perfect crystal. A strongly bound one soon fills its sites, and then gains less.", "easiest_direction_less_the_perfect_crystal_eV": {"r²SCAN": -1.26, "PBEsol": -1.14, "RPBE": -1.21}, "agreement": "The methods agree on the sign. In r²SCAN, PBEsol and RPBE that flux has a lower activation energy along the interface. They span 0.12 eV, or 10% of the largest."}, "log10_rates": {"about": "The common logarithm of (kT/h) exp(−E/kT), per second, with that activation energy as E. The prefactor is assumed, and entropies and correlation are left out, so it may be off by a few powers of ten.", "at_100_C": {"easiest direction": {"r²SCAN": -6.8, "PBEsol": -8.2, "RPBE": -4.5, "spread": 3.7}, "perfect crystal": {"r²SCAN": -12.4, "PBEsol": -13.9, "RPBE": -9.0, "spread": 4.9}}, "at_400_C": {"easiest direction": {"r²SCAN": 2.2, "PBEsol": 1.5, "RPBE": 3.5, "spread": 2.0}, "perfect crystal": {"r²SCAN": -0.9, "PBEsol": -1.7, "RPBE": 1.0, "spread": 2.7}}}}, "structures": {"of": "Ti in place of Cu, with one Cu vacancy, at the interface, relaxed in r²SCAN", "cell_A": [[7.5849, 0.0, 0.0], [-3.7924, 6.5687, 0.0], [0.0, 0.0, 25.8632]], "interface_at_z_A": 12.93, "symbols": "Si Si Si N N N N Si Si Si N N N N Cu Cu Cu Cu Cu Cu Cu Cu Cu Si Si Si N N N N Si Si Si N N N N Si Si Si N N N N Si Si Si N N N N Si Si Si N N N N Si Si Si N N N N Cu Cu Cu Cu Cu Cu Cu Cu Cu Cu Cu Cu Cu Cu Cu Cu Cu Cu Cu Cu Cu Cu Cu Cu Cu Cu Cu Cu Cu Cu Cu Cu Cu Cu Cu Cu Cu Cu Cu Cu Cu Cu Cu Cu Cu Cu Cu Cu Cu Ti", "lowest_form_A": [[0.22, 2.67, 22.4], [1.38, 5.42, 22.4], [-1.58, 5.06, 22.4], [0.01, 4.39, 22.44], [6.22, 1.98, 22.35], [2.78, 4.4, 22.35], [2.4, 0.21, 22.35], [3.6, 3.95, 23.8], [2.38, 1.15, 23.8], [5.42, 1.49, 23.8], [3.8, 2.2, 23.8], [-2.41, 4.61, 23.84], [1.02, 2.18, 23.84], [1.41, 6.37, 23.84], [2.53, 3.04, 25.83], [1.3, 5.21, 25.47], [3.7, 0.68, 25.83], [5.16, 2.87, 25.83], [3.75, 5.14, 25.85], [6.37, 0.77, 25.85], [0.07, 2.86, 25.47], [-1.35, 5.09, 25.47], [1.28, 0.68, 25.85], [0.31, 2.72, 13.59], [1.46, 5.46, 13.53], [-1.61, 5.19, 13.53], [0.01, 4.47, 13.44], [6.3, 2.04, 13.62], [2.7, 4.2, 13.66], [2.47, 0.38, 13.6], [3.64, 3.96, 15.09], [2.41, 1.17, 15.14], [5.46, 1.51, 15.02], [3.83, 2.21, 14.9], [-2.4, 4.72, 15.07], [1.04, 2.21, 15.14], [1.47, 6.36, 15.06], [0.2, 2.69, 16.56], [1.42, 5.42, 16.52], [-1.56, 5.09, 16.54], [0.02, 4.41, 16.51], [6.2, 1.99, 16.52], [2.82, 4.4, 16.55], [2.43, 0.24, 16.58], [3.62, 3.93, 18.0], [2.42, 1.19, 18.03], [5.39, 1.52, 17.99], [3.81, 2.21, 17.97], [-2.39, 4.64, 18.0], [1.01, 2.19, 18.01], [1.43, 6.36, 17.99], [0.2, 2.68, 19.48], [1.4, 5.42, 19.46], [-1.57, 5.08, 19.47], [0.01, 4.39, 19.46], [6.21, 1.97, 19.45], [2.8, 4.41, 19.45], [2.4, 0.23, 19.46], [3.61, 3.92, 20.91], [2.41, 1.17, 20.92], [5.38, 1.51, 20.91], [3.8, 2.2, 20.92], [-2.4, 4.62, 20.92], [1.01, 2.19, 20.92], [1.41, 6.36, 20.92], [3.79, 2.18, 1.99], [2.49, 4.4, 1.97], [1.25, 6.56, 1.95], [-1.23, 2.2, 1.98], [-2.52, 4.37, 1.96], [0.0, -0.0, 2.01], [1.26, 2.2, 1.95], [-0.0, 4.38, 1.67], [-1.27, 6.52, 1.97], [5.05, 1.45, 4.02], [3.77, 3.64, 4.02], [2.51, 5.83, 4.03], [-0.0, 1.46, 4.04], [-1.26, 3.65, 3.99], [-2.54, 5.82, 4.04], [2.51, 1.44, 4.03], [1.24, 3.65, 3.99], [-0.01, 5.8, 3.99], [-0.02, 2.91, 6.08], [-1.28, 5.08, 6.08], [1.24, 0.71, 6.1], [2.5, 2.9, 6.08], [1.25, 5.09, 6.1], [3.77, 0.69, 6.08], [5.04, 2.9, 6.07], [3.76, 5.09, 6.08], [6.3, 0.7, 6.08], [1.23, 2.16, 8.15], [-0.0, 4.36, 8.15], [2.5, -0.03, 8.16], [3.75, 2.15, 8.12], [2.51, 4.34, 8.19], [5.04, -0.02, 8.16], [6.28, 2.15, 8.12], [-2.58, 4.36, 8.13], [-0.04, -0.04, 8.16], [2.47, 1.41, 10.23], [1.24, 3.58, 10.26], [4.97, 1.43, 10.21], [3.75, 3.54, 10.27], [2.47, 5.76, 10.26], [-0.09, 1.45, 10.21], [-1.27, 3.65, 10.09], [-2.56, 5.79, 10.22], [6.12, 0.56, 12.21], [5.35, 2.99, 12.15], [3.94, 5.0, 12.24], [1.05, 0.74, 12.19], [3.77, -0.76, 10.22], [2.88, 2.35, 12.78]], "top_of_the_easiest_route_A": [[0.22, 2.67, 22.4], [1.38, 5.42, 22.4], [-1.58, 5.06, 22.4], [0.01, 4.39, 22.44], [6.22, 1.98, 22.35], [2.78, 4.4, 22.35], [2.4, 0.21, 22.35], [3.6, 3.95, 23.8], [2.38, 1.15, 23.8], [5.42, 1.49, 23.8], [3.8, 2.2, 23.8], [-2.41, 4.61, 23.84], [1.02, 2.18, 23.84], [1.41, 6.37, 23.84], [2.53, 3.04, 25.83], [1.3, 5.21, 25.47], [3.7, 0.68, 25.83], [5.16, 2.87, 25.83], [3.75, 5.14, 25.85], [6.37, 0.77, 25.85], [0.07, 2.86, 25.47], [-1.35, 5.09, 25.47], [1.28, 0.68, 25.85], [0.29, 2.65, 13.61], [1.29, 5.52, 13.62], [-1.65, 5.0, 13.6], [-0.02, 4.36, 13.51], [6.22, 2.01, 13.65], [2.72, 4.5, 13.62], [2.43, 0.15, 13.65], [3.56, 3.96, 15.06], [2.41, 1.15, 15.07], [5.34, 1.54, 15.09], [3.76, 2.23, 14.97], [-2.43, 4.61, 15.12], [1.01, 2.18, 15.12], [1.36, 6.39, 15.15], [0.19, 2.68, 16.55], [1.37, 5.42, 16.57], [-1.59, 5.08, 16.55], [-0.01, 4.39, 16.53], [6.19, 1.98, 16.55], [2.78, 4.41, 16.55], [2.39, 0.23, 16.55], [3.59, 3.92, 18.0], [2.4, 1.17, 18.0], [5.37, 1.52, 18.01], [3.79, 2.2, 17.98], [-2.42, 4.63, 18.01], [1.0, 2.18, 18.01], [1.4, 6.36, 18.02], [0.2, 2.68, 19.47], [1.38, 5.42, 19.48], [-1.59, 5.07, 19.47], [-0.0, 4.39, 19.47], [6.2, 1.97, 19.46], [2.79, 4.4, 19.46], [2.38, 0.23, 19.45], [3.6, 3.92, 20.91], [2.4, 1.17, 20.91], [5.38, 1.51, 20.91], [3.79, 2.2, 20.93], [-2.41, 4.62, 20.92], [1.01, 2.19, 20.92], [1.41, 6.36, 20.93], [3.81, 2.19, 1.98], [2.5, 4.41, 1.97], [1.27, 6.56, 1.95], [-1.2, 2.21, 1.97], [-2.5, 4.38, 1.95], [0.02, 0.0, 2.01], [1.28, 2.2, 1.95], [0.01, 4.38, 1.67], [-1.25, 6.52, 1.96], [5.09, 1.46, 4.01], [3.81, 3.66, 4.01], [2.54, 5.84, 4.03], [0.02, 1.47, 4.04], [-1.23, 3.66, 3.99], [-2.5, 5.84, 4.04], [2.54, 1.45, 4.01], [1.26, 3.66, 3.98], [0.02, 5.82, 3.98], [0.02, 2.92, 6.1], [-1.22, 5.11, 6.1], [1.3, 0.74, 6.1], [2.53, 2.92, 6.04], [1.28, 5.1, 6.08], [3.82, 0.72, 6.06], [5.08, 2.93, 6.05], [3.83, 5.12, 6.07], [6.35, 0.72, 6.07], [1.25, 2.19, 8.2], [0.01, 4.33, 8.22], [2.57, 0.02, 8.17], [3.79, 2.21, 8.08], [2.6, 4.38, 8.07], [5.09, -0.02, 8.12], [6.29, 2.16, 8.11], [-2.46, 4.4, 8.14], [0.06, 0.02, 8.14], [2.57, 1.51, 10.21], [1.52, 3.75, 10.15], [0.08, 5.78, 10.19], [4.99, 1.43, 10.18], [3.97, 3.67, 10.15], [2.65, 5.86, 10.11], [-0.54, 2.69, 10.31], [-2.45, 5.91, 10.23], [2.6, 3.03, 12.24], [5.26, 3.11, 12.13], [3.97, 5.17, 12.19], [1.28, 0.97, 12.21], [3.8, 0.59, 12.25], [6.38, 0.81, 12.15]]}, "notes_on_the_results": {"doubts": ["For Ti as an interstitial, or on a site beside an interstitial Cu atom, at the interface: its highest hop along [-101] moves 4 atoms at once, by 7.3 Å in all, in a cell only 7.6 Å wide, so its barrier may depend on that width.", "For Ti as an interstitial, or on a site beside an interstitial Cu atom, at the interface: its highest hop along [1-21] moves 4 atoms at once, by 7.3 Å in all, in a cell only 7.6 Å wide, so its barrier may depend on that width."]}, "run_times": ["search for forms and paths on the learned potential PET-MAD, 23 runs (107 to 117 atoms): 2 to 3,021 s each on 8 vCPUs (AMD EPYC, Intel Xeon).", "search for forms and paths on the learned potential PET-MAD, 2 runs (115 to 117 atoms): 1,041 to 2,575 s each on 16 vCPUs (AMD EPYC).", "force constants on the learned potential PET-MAD, from which DFT's optimiser starts, 18 runs (115 to 117 atoms): 31 to 134 s each on 8 vCPUs (AMD EPYC, Intel Xeon).", "r²SCAN relaxations of forms, paths and saddles in the DFT code, 25 runs (115 to 117 atoms): 23 to 200 s each on one H100.", "r²SCAN single point, with a search for lower electronic states, in the DFT code, 23 runs (107 to 117 atoms): 26 to 49 s each on one H100.", "PBEsol stresses of the perfect crystal, for its lattice, in the DFT code (1 atoms): 4 s on 16 vCPUs (AMD EPYC).", "PBEsol single point, with a search for lower electronic states, in the DFT code, 12 runs (107 to 117 atoms): 21 to 42 s each on one H100.", "RPBE stresses of the perfect crystal, for its lattice, in the DFT code (1 atoms): 5 s on 16 vCPUs (AMD EPYC).", "RPBE single point, with a search for lower electronic states, in the DFT code, 12 runs (107 to 117 atoms): 22 to 36 s each on one H100.", "r²SCAN single point, with a search for lower electronic states, in the DFT code (116 atoms): 39 s on one H200.", "PBEsol single point, with a search for lower electronic states, in the DFT code (116 atoms): 24 s on one H200.", "RPBE single point, with a search for lower electronic states, in the DFT code (116 atoms): 19 s on one H200.", "r²SCAN relaxations of forms, paths and saddles in the DFT code, 10 runs (107 to 108 atoms): 333 to 1,155 s each on 16 vCPUs (AMD EPYC, AMD EPYC 9755, Intel Xeon 6975P-C, Intel Xeon Platinum 8259CL)."]}